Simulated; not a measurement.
{"formula": "RbLa(NH2)4", "space_group": "C2/c", "property": "orbital make-up of the electronic states", "method": {"name": "r²SCAN, with Löwdin's projections of the states", "program": "our DFT code", "known_error": "In our tests on 61 crystals, our DFT code and VASP agreed within 0.05 eV on a centre and 1 point on a share nine times in ten, but another choice of orbitals often changes a share by 10 to 60% of itself, and typically moves a centre by 0.1 eV, or by 0.3 for an early metal's d and 0.7 for a metal's p."}, "notes": ["Our DFT code projects the states on free atoms' orbitals, made orthogonal by Löwdin's method, and our own script averages over energy, so counts and shares are approximate.", "A shell's centre is the mean energy of the middle 80% of its filled states, over all its element's atoms, and its marks are the means around their 10% and 90% points. Its count includes its share of the bonds, so a formally empty shell has one too.", "What a shell has below the lowest energy that is counted, as in the 2s bands of N, O and F, is left out, so its count can be short.", "Energies are from the valence-band top, and states are counted down to −12 eV, or −17 for Rb 4p. A shell may have gaps between its marks, so its centre is a mean and needn't be a level. Weight in a distant band can pull a mark far out, and the centre too.", "The shares of the highest filled and the lowest empty state are means over any states that are degenerate with them. Those within 0.3 eV can differ, since a flatter band nearby can outweigh that state.", "The d shell of La is wide enough to take in part of the neighbours' states, so its weight in the filled states can be too high.", "The f shell of La is empty in the free atom, so its count is mixed in from other states, and its weight in the filled states depends much on the projection.", "These states are calculated without spin–orbit coupling, which would split Rb 4p.", "The remaining notes are on the crystal's structure and ground state.", "The gap in r²SCAN is typically 20 to 30% too narrow, by our tests."], "caution": "Some of these results are doubtful; see the notes after them.", "values": {"filled_shells": {"Rb 4p": {"electrons_per_atom": 6.0, "centre_eV": -10.25, "lower_mark_eV": -10.3, "upper_mark_eV": -10.1}, "La 5d": {"electrons_per_atom": 1.2, "centre_eV": -2.23, "lower_mark_eV": -4.4, "upper_mark_eV": -0.4}, "La 4f": {"electrons_per_atom": 0.2, "centre_eV": -1.24, "lower_mark_eV": -3.5, "upper_mark_eV": -0.3}, "N 2p": {"electrons_per_atom": 4.3, "centre_eV": -2.66, "lower_mark_eV": -6.1, "upper_mark_eV": -0.3}, "H 1s": {"electrons_per_atom": 0.4, "centre_eV": -5.64, "lower_mark_eV": -6.3, "upper_mark_eV": -2.8}}, "shares_within_0.3_eV_of_the_valence_band_top_percent": {"N 2p": 91, "La 5d": 2, "La 4f": 1, "the rest": 5}, "shares_within_0.3_eV_of_the_conduction_band_bottom_percent": {"H 1s": 15, "N 2p": 7, "La 4f": 1, "the rest": 78}, "shares_of_the_highest_filled_state_percent": {"N 2p": 94, "La 4f": 1, "the rest": 5}, "shares_of_the_lowest_empty_state_percent": {"H 1s": 14, "N 2p": 4, "the rest": 81}}, "structure": {"cell": {"a": 7.496, "b": 17.689, "c": 6.108, "beta": 117.53}, "sites": [["Rb", "4e", 0, 0.1908, 0.25], ["La", "4e", 0, 0.4286, 0.25], ["N", "8f", 0.2119, 0.4546, 0.7079], ["N", "8f", 0.2172, 0.3317, 0.192], ["H", "8f", 0.1387, 0.1572, 0.7736], ["H", "8f", 0.1488, 0.0212, 0.2202], ["H", "8f", 0.1595, 0.3043, 0.0259], ["H", "8f", 0.2144, 0.4218, 0.8472]], "relaxed_in": "r²SCAN", "starting_structure": "a guess, made by putting other elements into another crystal's structure, and relaxing or resizing it with learned potentials"}, "ground_state": {"method": "r²SCAN", "program": "our DFT code", "energy_above_hull_meV_per_atom": 0, "magnetic_order": "none"}, "notes_on_the_results": {"notes": ["The highest energy at which Rb 4p holds most of the states is −10.09 eV, and the next band begins 3.60 eV above that.", "The rest of the states lies in shells that aren't named, such as most elements' outer s, or in no orbital, as between the atoms. At the conduction-band bottom it is so large that the named shells are a poor description. Most metals' empty p shells aren't projected on, so their neighbours' counts and shares take in part of that weight."]}, "run_times": {"this_property": ["Our DFT code, r²SCAN single point with density of states (28 atoms, 5×5×5 k-mesh, 10×10×10 k-mesh for the density of states): 77 s on 16 vCPUs (Intel Xeon)."]}}